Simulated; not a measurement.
{"formula": "LaPtCu4", "space_group": "P-6m2", "property": "orbital make-up of the electronic states", "method": {"name": "r²SCAN, with Löwdin's projections of the states", "program": "our DFT code", "known_error": "In our tests on 61 crystals, our DFT code and VASP agreed within 0.05 eV on a centre and 1 point on a share nine times in ten, but another choice of orbitals often changes a share by 10 to 60% of itself, and typically moves a centre by 0.1 eV, or by 0.3 for an early metal's d and 0.7 for a metal's p."}, "notes": ["Our DFT code projects the states on free atoms' orbitals, made orthogonal by Löwdin's method, and our own script averages over energy, so counts and shares are approximate.", "A shell's centre is the mean energy of the middle 80% of its filled states, over all its element's atoms, and its marks are the means around their 10% and 90% points. Its count includes its share of the bonds, so a formally empty shell has one too.", "Energies are from the Fermi level, and states are counted down to −12 eV, or −17 for La 5d. A shell may have gaps between its marks, so its centre is a mean and needn't be a level. Weight in a distant band can pull a mark far out, and the centre too.", "Densities of states are of both spins, and are converged to about 5%, except beside narrow peaks and in dips. Those at the Fermi level are averaged over about 0.1 eV, so beside a steep edge they take in its tail.", "The d shell of La is wide enough to take in part of the neighbours' states, so its weight in the filled states and at the Fermi level can be too high.", "The f shell of La is empty in the free atom, so its count is mixed in from other states, and its weight in the filled states and at the Fermi level depends much on the projection.", "These states are calculated without spin–orbit coupling, which would split Pt 5d."], "caution": "Some of these results are doubtful; see the notes after them.", "values": {"filled_shells": {"La 5d": {"electrons_per_atom": 2.4, "centre_eV": -3.16, "lower_mark_eV": -5.8, "upper_mark_eV": -0.3}, "La 4f": {"electrons_per_atom": 0.2, "centre_eV": -2.74, "lower_mark_eV": -4.7, "upper_mark_eV": -0.6}, "Pt 5d": {"electrons_per_atom": 9.1, "centre_eV": -3.61, "lower_mark_eV": -5.2, "upper_mark_eV": -1.7}, "Cu 3d": {"electrons_per_atom": 9.7, "centre_eV": -3.1, "lower_mark_eV": -4.4, "upper_mark_eV": -2.0}}, "states_at_the_fermi_level_per_eV_per_atom": 0.43, "mean_states_per_eV_per_atom_in_ranges_from_the_fermi_level": {"−1.5 to 0 eV": 0.38, "−0.3 to 0 eV": 0.43, "0 to 0.3 eV": 0.44, "0 to 1.5 eV": 0.55}, "shares_at_the_fermi_level_percent": {"La 5d": 29, "Cu 3d": 18, "Pt 5d": 8, "La 4f": 2, "the rest": 43}, "states_at_the_fermi_level_per_eV_per_atom_of_its_element": {"La 5d": 0.74, "La 4f": 0.051, "Pt 5d": 0.21, "Cu 3d": 0.12}}, "structure": {"cell": {"a": 5.184, "c": 4.178}, "sites": [["La", "1a", 0, 0, 0], ["Pt", "1c", "1/3", "2/3", 0], ["Cu", "1e", "2/3", "1/3", 0], ["Cu", "3k", 0.5039, 0.4961, 0.5]], "relaxed_in": "r²SCAN", "starting_structure": "a guess, made by putting other elements into a structure that a learned potential had relaxed, and scaling its cell"}, "ground_state": {"method": "r²SCAN", "program": "our DFT code", "energy_above_hull_meV_per_atom": 46, "magnetic_order": "none"}, "notes_on_the_results": {"notes": ["Within 1.5 eV of the Fermi level the density of states, per eV and atom and averaged over about 0.1 eV, is highest (0.86) at the lower end of that range. Within 1.5 eV of the Fermi level it is lowest (0.28) at −0.45 eV.", "The rest of the states lies in shells that aren't named, such as most elements' outer s, or in no orbital, as between the atoms. At the Fermi level it is so large that the named shells are a poor description. Most metals' empty p shells aren't projected on, so their neighbours' counts and shares take in part of that weight."]}, "run_times": {"this_property": ["Our DFT code, r²SCAN single point with density of states (6 atoms, 576 k-points, 3,600-point k-mesh for the density of states): 69 s on 4 vCPUs (AMD EPYC)."]}}